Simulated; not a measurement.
{"material": "One layer of MoS₂ on one polar layer of CuInP₂Se₆, in both of its polarities", "series": ["One layer of a semiconductor on one of CuInP₂Se₆: the semiconductor, and with it the polar layer's strain changes", "One layer of MoS₂ on one polar layer: the polar layer, and with it that layer's strain changes"], "method": "Plane-wave PAW DFT in VASP, with static nuclei and a dipole correction, for a free-standing stack. It's relaxed in r²SCAN+rVV10 at 600 eV and 6×6 k-points, and again in each of rev-vdW-DF2 and optB86b-vdW, on that method's own lattice. The cell has 2×2 of the semiconductor, on its own lattice, over 1×1 of the polar layer, which is strained to fit it. Their lattices are 0° apart. HSE06-D3(BJ) gives single points on the r²SCAN+rVV10 structures, at 450 eV and 3×3 k-points. Levels are generalised Kohn–Sham ones, on the mesh and the lines of symmetry, or for HSE06 on its mesh and at the main method's edges and valleys. Spin–orbit coupling is left out unless it's named, and starts with spin were tried in r²SCAN+rVV10. Each layer's type of structure is assumed, and it may never have been made in that form. In each polarity, every registry in which the layers share a threefold axis was roughly relaxed in rev-vdW-DF2, with the semiconductor as it is and turned by 60°, and all methods take the lowest. No lower symmetry was tried. The FFT grids are set by hand, so that compared runs share them, and VASP warns wherever one is under its accurate size.", "definitions": "The binding energy is against the layers alone on the same lattice, per area of one interface, and a spacing is between the facing planes of atoms. The potential's step is the electrostatic potential in the vacuum above less that below, and so is positive where the dipole points up. An electron's vacuum level is that much higher below than above. The polarisation is the dipole per area, which is ε₀ times the step. The moved electrons are those that cross the middle of a gap as the layers are put together. A layer's edge is its highest filled or lowest empty state that lies mostly on its atoms, and is null if under 70% of that state does, if it may be a nearly free state, if the filled and empty bands cross, or if none was among the calculated bands.", "known_errors": ["These junctions weren't checked against measurements. The polar layer's strain moves its band edges, and a real junction would have a moiré in its place.", "These methods' gaps, HSE06's included, are usually under a free layer's quasiparticle gap, so they can close the gap, and move charge across it, where a real junction wouldn't."], "doubts": ["HSE06-D3(BJ)'s energy between the polarities is probably too large. In the first four junctions with Cu it was about twice r²SCAN+rVV10's, and nearly all from D3's pairwise term."], "layers_from_the_bottom": [{"layer": "CuInP₂Se₆", "structure": "of CuInP₂S₆'s type", "r²SCAN+rVV10": {"own_lattice_constant_A": 6.416, "strain_percent": -1.14, "size_of_its_own_step_V": 0.375}}, {"layer": "MoS₂", "structure": "trigonal prismatic (H)", "r²SCAN+rVV10": {"own_lattice_constant_A": 3.171, "strain_percent": 0.0, "size_of_its_own_step_V": 0.0}}], "polarities": {"its dipole towards the semiconductor, which lies on its side with the Cu": {"binding_energy_meV_per_A2": {"r²SCAN+rVV10": 17.97}, "spacing_A": {"r²SCAN+rVV10": 3.35, "rev-vdW-DF2": 3.28, "optB86b-vdW": 3.28}, "potential's_step_V": {"r²SCAN+rVV10": 0.287, "rev-vdW-DF2": 0.21, "optB86b-vdW": 0.22, "HSE06-D3(BJ)": 0.333}, "electrons_moved_up_to_the_semiconductor_1e12_per_cm2": {"r²SCAN+rVV10": [3.41]}, "gap_eV": {"r²SCAN+rVV10": 1.253, "rev-vdW-DF2": 1.06, "rev-vdW-DF2 with spin–orbit coupling": 0.999, "optB86b-vdW": 1.079, "HSE06": 1.796}, "valence_and_conduction_edges_against_the_vacuum_above_eV": {"r²SCAN+rVV10": [-5.638, -4.384], "rev-vdW-DF2": [-5.56, -4.499], "rev-vdW-DF2 with spin–orbit coupling": [-5.494, -4.495], "optB86b-vdW": [-5.505, -4.426], "HSE06": [-6.009, -4.213]}, "their_places_in_the_common_cell's_folded_zone": {"r²SCAN+rVV10": ["Γ, with 100% and 0% on the layers from the bottom", "K, with 0% and 100% on the layers from the bottom"], "rev-vdW-DF2 with spin–orbit coupling": ["Γ, with 99% and 1% on the layers from the bottom", "Γ, with 96% and 4% on the layers from the bottom"], "HSE06": ["Γ, with 100% and 0% on the layers from the bottom", "K, with 0% and 100% on the layers from the bottom"]}, "alignment": {"r²SCAN+rVV10": "staggered, with the valence edge on the polar layer and the conduction edge on the semiconductor", "rev-vdW-DF2": "straddling, with the valence edge on the polar layer and the conduction edge on the polar layer", "rev-vdW-DF2 with spin–orbit coupling": "straddling, with the valence edge on the polar layer and the conduction edge on the polar layer", "optB86b-vdW": "straddling, with the valence edge on the polar layer and the conduction edge on the polar layer", "HSE06": "staggered, with the valence edge on the polar layer and the conduction edge on the semiconductor"}, "semiconductor's_valence_and_conduction_edges_over_the_polar_layer's_eV": {"r²SCAN+rVV10": [null, -0.321], "rev-vdW-DF2": [null, 0.089], "rev-vdW-DF2 with spin–orbit coupling": [-0.602, 0.079], "optB86b-vdW": [null, 0.071], "HSE06": [-0.357, -0.394]}, "semiconductor's_edges_against_the_vacuum_below_the_polar_layer_eV": {"r²SCAN+rVV10": [null, -4.671], "rev-vdW-DF2": [null, -4.622], "rev-vdW-DF2 with spin–orbit coupling": [-6.304, -4.623], "optB86b-vdW": [null, -4.575], "HSE06": [-6.699, -4.546]}}, "its dipole away from the semiconductor, which lies on its side without the Cu": {"binding_energy_meV_per_A2": {"r²SCAN+rVV10": 16.43}, "spacing_A": {"r²SCAN+rVV10": 3.4, "rev-vdW-DF2": 3.33, "optB86b-vdW": 3.34}, "potential's_step_V": {"r²SCAN+rVV10": -0.454, "rev-vdW-DF2": -0.437, "optB86b-vdW": -0.427, "HSE06-D3(BJ)": -0.414}, "electrons_moved_up_to_the_semiconductor_1e12_per_cm2": {"r²SCAN+rVV10": [2.69]}, "gap_eV": {"r²SCAN+rVV10": 1.509, "rev-vdW-DF2": 1.025, "rev-vdW-DF2 with spin–orbit coupling": 0.965, "optB86b-vdW": 1.041, "HSE06": 2.136}, "valence_and_conduction_edges_against_the_vacuum_above_eV": {"r²SCAN+rVV10": [-5.968, -4.459], "rev-vdW-DF2": [-5.852, -4.827], "rev-vdW-DF2 with spin–orbit coupling": [-5.785, -4.82], "optB86b-vdW": [-5.79, -4.749], "HSE06": [-6.352, -4.216]}, "their_places_in_the_common_cell's_folded_zone": {"r²SCAN+rVV10": ["Γ, with 100% and 0% on the layers from the bottom", "Γ, with 98% and 2% on the layers from the bottom"], "rev-vdW-DF2 with spin–orbit coupling": ["Γ, with 100% and 0% on the layers from the bottom", "Γ, with 96% and 4% on the layers from the bottom"], "HSE06": ["Γ, with 5% and 95% on the layers from the bottom", "Γ, with 98% and 2% on the layers from the bottom"]}, "alignment": {"r²SCAN+rVV10": "straddling, with the valence edge on the polar layer and the conduction edge on the polar layer", "rev-vdW-DF2": "straddling, with the valence edge on the polar layer and the conduction edge on the polar layer", "rev-vdW-DF2 with spin–orbit coupling": "straddling, with the valence edge on the polar layer and the conduction edge on the polar layer", "optB86b-vdW": "straddling, with the valence edge on the polar layer and the conduction edge on the polar layer", "HSE06": "staggered, with the valence edge on the semiconductor and the conduction edge on the polar layer"}, "semiconductor's_valence_and_conduction_edges_over_the_polar_layer's_eV": {"r²SCAN+rVV10": [-0.133, 0.075], "rev-vdW-DF2": [-0.286, 0.416], "rev-vdW-DF2 with spin–orbit coupling": [-0.31, 0.404], "optB86b-vdW": [-0.305, 0.394], "HSE06": [0.007, 0.003]}, "semiconductor's_edges_against_the_vacuum_below_the_polar_layer_eV": {"r²SCAN+rVV10": [-5.647, -3.931], "rev-vdW-DF2": [-5.701, -3.974], "rev-vdW-DF2 with spin–orbit coupling": [-5.659, -3.98], "optB86b-vdW": [-5.668, -3.929], "HSE06": [-5.938, -3.799]}}}, "changes_as_the_dipole_turns_towards_the_semiconductor": {"energy_meV_per_A2": {"r²SCAN+rVV10": -1.55, "rev-vdW-DF2": -1.59, "optB86b-vdW": -1.56, "HSE06-D3(BJ)": -3.55}, "methods_agree_on_the_lower_polarity": "yes", "potential's_step_V": {"r²SCAN+rVV10": 0.74, "rev-vdW-DF2": 0.648, "optB86b-vdW": 0.647, "HSE06-D3(BJ)": 0.747}, "mean_electrostatic_potential_at_the_semiconductor's_atoms_over_the_polar_layer's_V": {"r²SCAN+rVV10": 0.359, "rev-vdW-DF2": 0.312, "rev-vdW-DF2 with spin–orbit coupling": 0.31, "optB86b-vdW": 0.311, "HSE06": 0.365}, "semiconductor's_valence_edge_over_the_polar_layer's_eV": {"rev-vdW-DF2 with spin–orbit coupling": -0.292, "HSE06": -0.364, "methods_agree_on_the_sign": "yes"}, "semiconductor's_conduction_edge_over_the_polar_layer's_eV": {"r²SCAN+rVV10": -0.395, "rev-vdW-DF2": -0.327, "rev-vdW-DF2 with spin–orbit coupling": -0.325, "optB86b-vdW": -0.322, "HSE06": -0.397, "methods_agree_on_the_sign": "yes"}}, "r²SCAN+rVV10_structure_with_the_dipole_towards_the_semiconductor": {"cell_A": [[5.4927, -3.1712, 0.0], [5.4927, 3.1712, 0.0], [0.0, 0.0, 24.0]], "fractional_positions": {"Cu": "0.0000 0.0000 0.4233", "In": "0.3333 0.3333 0.3531", "P": "0.6667 0.6667 0.4094; 0.6667 0.6667 0.3155", "Se": "0.6321 0.0127 0.4386; 0.3231 0.9824 0.2915; 0.3552 0.6321 0.4386; 0.6946 0.3231 0.2915; 0.0127 0.3552 0.4386; 0.9824 0.6946 0.2915", "S": "0.1679 0.1654 0.5786; 0.1673 0.1662 0.7084; 0.1654 0.6668 0.5786; 0.1662 0.6666 0.7084; 0.6668 0.1679 0.5786; 0.6666 0.1673 0.7084; 0.6667 0.6667 0.5784; 0.6667 0.6667 0.7084", "Mo": "0.0000 0.0000 0.6436; 0.9999 0.4995 0.6435; 0.5007 0.9999 0.6435; 0.4995 0.5007 0.6435"}}, "run_times": ["r²SCAN+rVV10 relaxation in VASP, 2 runs (3 atoms): 91 to 117 s each on 8 vCPUs (AMD EPYC).", "r²SCAN+rVV10 relaxation in VASP, 3 runs (10 atoms): 972 to 1,671 s each on 16 vCPUs (AMD EPYC).", "rev-vdW-DF2 relaxation in VASP (3 atoms): 71 s on 8 vCPUs (AMD EPYC).", "rev-vdW-DF2 relaxation in VASP, 2 runs (10 atoms): 756 to 983 s each on 16 vCPUs (AMD EPYC).", "rev-vdW-DF2 relaxation in VASP, 14 runs (22 atoms): 399 to 1,400 s each on 32 vCPUs (AMD EPYC, Intel Xeon).", "r²SCAN+rVV10 relaxation in VASP, 2 runs (22 atoms): 819 to 1,905 s each on 32 vCPUs (AMD EPYC).", "r²SCAN+rVV10 single point and bands in VASP, 2 runs (22 atoms): 887 to 1,439 s each on 32 vCPUs (AMD EPYC, Intel Xeon).", "r²SCAN+rVV10 single points in VASP (12 atoms): 1,110 s on 16 vCPUs (AMD EPYC).", "rev-vdW-DF2 single point and bands in VASP, 2 runs (22 atoms): 1,016 to 1,226 s each on 32 vCPUs (AMD EPYC, Intel Xeon).", "single point and bands in VASP, with no result as it ran out of memory, 2 runs: 1,582 to 1,804 s each on 32 vCPUs (AMD EPYC).", "rev-vdW-DF2 single point and bands with spin–orbit coupling in VASP, 2 runs (22 atoms): 6,899 to 7,319 s each on 60 vCPUs (AMD EPYC, Intel Xeon).", "rev-vdW-DF2 single points in VASP (12 atoms): 715 s on 8 vCPUs (AMD EPYC).", "optB86b-vdW relaxation in VASP (3 atoms): 59 s on 8 vCPUs (AMD EPYC).", "optB86b-vdW relaxation in VASP, 2 runs (10 atoms): 804 to 811 s each on 16 vCPUs (AMD EPYC).", "optB86b-vdW relaxation in VASP, 2 runs (22 atoms): 597 to 1,306 s each on 32 vCPUs (AMD EPYC).", "optB86b-vdW single point and bands in VASP, 2 runs (22 atoms): 532 to 1,164 s each on 32 vCPUs (AMD EPYC, Intel Xeon).", "optB86b-vdW single points in VASP (12 atoms): 489 s on 8 vCPUs (AMD EPYC).", "r²SCAN+rVV10 single points with spin in VASP, 2 runs (22 atoms): 1,738 to 4,673 s each on 32 vCPUs (Intel Xeon).", "r²SCAN+rVV10 single points of the layers, together and alone, in VASP, 2 runs (22 atoms): 765 to 1,569 s each on 32 vCPUs (AMD EPYC, Intel Xeon).", "HSE06-D3(BJ) single point in VASP, 2 runs (22 atoms): 785 to 1,172 s each on 32 vCPUs (AMD EPYC)."]}